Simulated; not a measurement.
{"material": "Fd-3m Si(100) on Fm-3m MgO(100)", "family": "junctions of semiconductors and insulators", "design": {"substrate": "MgO", "film": "Si", "fit": 1}, "method": "One abrupt interface between two stoichiometric slabs in vacuum, at 0 K, with the film strained to the substrate. Indices are on the axes of each space group's standard setting. Each crystal was relaxed beforehand in r²SCAN+rVV10 in VASP. The learned potential PET-MAD ranked its faces and endings, and with D3 chose the arrangement, and but for magnetic metals and some other magnets set the film's thinning and inner displacements and each slab's far face, which DFT holds as they are. r²SCAN+rVV10 in our DFT code (PAW, 480 eV, dipole correction) relaxed up to 6 Å on each side of the interface, and the same atoms of each slab alone, for up to three pairs of endings. The values are those of the pair with the highest work of separation less the cost of its two cuts, which is the potential's less what the bare slabs gain in DFT. Band edges are those of the unstrained bulk crystals in HSE06, plus any spin–orbit shift from r²SCAN in VASP, lined up by the atoms' potentials in each slab's middle, and followed to the interface along any field there.", "check_against_measurements": {"summary": "The valence offsets were compared with published measurements on 103 pairs, whatever face was measured, and the conduction offsets on 40, many of them derived from measured gaps. They were 0.91 and 0.93 eV off (root mean square). Half of the valence offsets were within 0.38 eV, but 19 missed by over 1 eV, and the worst by 3.9 eV. Sorted afterwards, those with a face that is said to be made neutral by a partly filled plane, or with a warning of a field, did no better than predicting no change, and those with a gap of over 6 eV were about 1.2 eV off. The work and the dipole are unchecked. About a fifth of the library was added after this comparison: most of its magnets, ordered alloys and semimetals, every crystal of over 24 atoms, and those with Pr, Nd or a noble gas.", "properties": {"valence offset": {"bar": "missed, with a mean error in a change of 0.92 eV, against a bar of 0.35 and 1.76 for predicting no change", "least_change_taken_as_resolved": "0.95 eV"}, "conduction offset": {"bar": "missed, with a mean error in a change of 0.70 eV, against a bar of 0.35 and 1.42 for predicting no change", "least_change_taken_as_resolved": "0.95 eV"}}}, "known_limit": "Our DFT code often warns that a k-mesh, which is shifted off Γ, lacks the crystal's symmetry. For 107 bulk crystals with that warning, the HSE06 gaps were within 0.1 eV of VASP's. Its effect on the slabs is untested.", "warnings": ["Nothing tests how far the two crystals would react in time, or whether this interface could be grown. Other faces, endings or oxygen contents can give very different values."], "caution": "Some of these results are doubtful; see the notes after them.", "substrate": {"formula": "MgO", "space_group": "Fm-3m", "lattice_lengths_A": [4.185, 4.185, 4.185], "face": "(100)", "cells_in_the_ending": 1, "outer_planes_before_relaxing": "MgO, MgO at 2.1 Å", "on_the_relaxed_bare_face": "each element's outermost atom lies at a depth of 0.0 Å for O and 0.0 Å for Mg", "hse06_gap_eV": 6.69, "r2scan_rvv10_gap_without_spin_orbit_coupling_eV": 5.78, "spin_orbit_coupling_included": false, "bare_ionisation_energy_eV": 6.3, "bare_electron_affinity_eV": -0.39}, "film": {"formula": "Si", "space_group": "Fd-3m", "lattice_lengths_A": [5.431, 5.431, 5.431], "face": "(100)", "cells_in_the_ending": 1, "outer_planes_before_relaxing": "Si, Si at 1.4 Å, Si at 2.7 Å", "note": "The lattice lengths are the unstrained crystal's, and the bare levels the strained film's.", "hse06_gap_eV": 1.12, "r2scan_rvv10_gap_without_spin_orbit_coupling_eV": 0.72, "spin_orbit_coupling_included": false, "bare_ionisation_energy_eV": 5.16, "bare_electron_affinity_eV": 4.04}, "fit": "5 cells of Si(100) on 8 of MgO(100), with [031] along [001], in 70.0 Å² and 239 atoms; the film is strained by −2.5% and −2.5% in the plane and +2.3% along its normal", "values": {"valence_offset_eV": 3.17, "conduction_offset_eV": -2.41, "work_of_separation_J_per_m2": 0.66, "shortest_distance_across_A": 1.73, "interface_dipole_eV": 2.03, "alignment": "straddling (type I), with the lower conduction edge in Si and the higher valence edge in Si"}, "standard_errors": {}, "definitions": {"valence_offset_eV": "The film's valence edge less the substrate's.", "conduction_offset_eV": "The film's conduction edge less the substrate's.", "work_of_separation_J_per_m2": "The energy to part the interface into two relaxed slabs, with the film still strained.", "shortest_distance_across_A": "The shortest distance between an atom of the substrate and one of the film.", "interface_dipole_eV": "How far joining raises the film's levels against the substrate's, from where a common vacuum level puts them."}, "search": ["the learned potential PET-MAD, with D3's dispersion, relaxed 32 placings, and has a work of separation of 0.75 J/m² for this one", "MgO ends, before relaxing and in one cell of its face, in MgO, MgO at 2.1 Å", "Si ends, before relaxing and in one cell of its face, in Si, Si at 1.4 Å, Si at 2.7 Å", "the far face of Si, away from the interface, is capped with hydrogen, which the count of atoms includes"], "other_endings": [], "bonding": "shortest distance across 1.73 Å (Si–O, the film's atom first); contacts within 1.17 times their covalent radii and 0.7 Å of both atoms' shortest: Si–O 1.4 per nm² at 1.73 Å, Si–Mg 4.3 per nm² at 2.71–2.87 Å", "structure": {"cell_A": [[5.918, 5.918, 0.0], [-5.918, 5.918, 0.0], [0.0, 0.0, 56.0]], "symbols": "Mg O Mg O Mg O Mg O Mg O Mg O Mg O Mg O Mg O Mg O Mg O Mg O Mg O Mg O Mg O Mg O Mg O Mg O Mg O Mg O Mg O Mg O Mg O Mg O Mg O Mg O Mg O Mg O Mg O Mg O Mg O Mg O Mg O Mg O Mg O Mg O Mg O Mg O Mg O Mg O Mg O Mg O Mg O Mg O Mg O Mg O Mg O Mg O Mg O Mg O Mg O Mg O Mg O Mg O Mg O Mg O Mg O Mg O Mg O Mg O Mg O Mg O Mg O Mg O Mg O Mg O Mg O Mg O Mg O Mg O Mg O Mg O Si Si Si Si Si Si Si Si Si Si Si Si Si Si Si Si Si H H Si Si Si Si Si Si Si Si Si Si Si Si Si Si Si Si Si H H Si Si Si Si Si Si Si Si Si Si Si Si Si Si Si Si Si H H Si Si Si Si Si Si Si Si Si Si Si Si Si Si Si Si Si H H Si Si Si Si Si Si Si Si Si Si Si Si Si Si Si Si Si H H", "substrate_atoms": 144, "positions_from_the_learned_potential_A": [[2.96, 8.88, 6.59], [-1.48, 4.44, 6.58], [-1.48, 4.44, 8.68], [2.96, 8.88, 8.7], [-0.0, 5.92, 10.77], [-1.48, 4.44, 10.79], [-1.48, 4.44, 12.87], [-2.96, 5.92, 12.87], [-2.96, 2.96, 14.97], [-1.48, 4.44, 14.97], [-1.48, 4.44, 17.06], [-0.0, 2.96, 17.06], [-2.95, 2.95, 19.16], [-1.49, 4.44, 19.14], [-1.48, 4.45, 21.28], [-2.99, 3.0, 21.26], [3.03, 8.79, 23.39], [-1.54, 4.41, 23.36], [-2.96, 5.92, 6.59], [-1.48, 7.4, 6.58], [-1.48, 7.4, 8.68], [-2.96, 5.92, 8.7], [-0.0, 8.88, 10.77], [-1.48, 7.4, 10.79], [-1.48, 7.4, 12.87], [2.96, 2.96, 12.87], [-2.96, 5.92, 14.97], [-1.48, 7.4, 14.97], [-1.48, 7.4, 17.06], [-0.0, 5.92, 17.06], [-2.95, 5.92, 19.16], [-1.48, 7.39, 19.15], [-1.48, 7.39, 21.27], [-3.0, 5.88, 21.27], [-2.93, 5.98, 23.44], [-1.5, 7.36, 23.29], [5.92, 5.92, 6.59], [1.48, 1.48, 6.58], [1.48, 1.48, 8.68], [5.92, 5.92, 8.7], [2.96, 2.96, 10.77], [1.48, 1.48, 10.79], [1.48, 1.48, 12.87], [0.0, 2.96, 12.87], [0.0, 0.0, 14.97], [1.48, 1.48, 14.97], [1.48, 1.48, 17.06], [-2.96, 5.92, 17.06], [-0.01, 0.01, 19.16], [-4.44, 7.39, 19.14], [-4.43, 7.4, 21.28], [-5.88, 5.89, 21.25], [5.86, 5.98, 23.42], [-4.46, 7.37, 23.33], [-0.0, 2.96, 6.59], [1.48, 4.44, 6.58], [1.48, 4.44, 8.68], [-0.0, 2.96, 8.7], [2.96, 5.92, 10.77], [1.48, 4.44, 10.79], [1.48, 4.44, 12.87], [0.0, 5.92, 12.87], [-0.0, 2.96, 14.97], [1.48, 4.44, 14.97], [1.48, 4.44, 17.06], [2.96, 2.96, 17.06], [0.0, 2.96, 19.17], [1.48, 4.44, 19.14], [1.48, 4.45, 21.26], [-0.01, 2.96, 21.22], [0.03, 2.97, 23.35], [1.46, 4.46, 23.27], [-0.0, 5.92, 6.59], [1.48, 7.4, 6.58], [1.48, 7.4, 8.68], [-0.0, 5.92, 8.7], [2.96, 8.88, 10.77], [1.48, 7.4, 10.79], [1.48, 7.4, 12.87], [0.0, 8.88, 12.87], [-0.0, 5.92, 14.97], [1.48, 7.4, 14.97], [1.48, 7.4, 17.06], [2.96, 5.92, 17.06], [0.0, 5.92, 19.17], [1.48, 7.4, 19.14], [1.48, 7.39, 21.28], [-0.01, 5.92, 21.23], [0.02, 5.93, 23.46], [1.51, 7.45, 23.3], [-0.0, 8.88, 6.59], [1.48, 10.36, 6.58], [1.48, 10.36, 8.68], [-0.0, 8.88, 8.7], [-2.96, 5.92, 10.77], [1.48, 10.36, 10.79], [-4.44, 4.44, 12.87], [-5.92, 5.92, 12.87], [-0.0, 8.88, 14.97], [-4.44, 4.44, 14.97], [-4.44, 4.44, 17.06], [-2.96, 2.96, 17.06], [-0.01, 8.87, 19.16], [-4.44, 4.44, 19.11], [1.47, 10.35, 21.11], [0.04, 8.9, 21.25], [-0.09, 8.78, 23.46], [-4.44, 4.57, 24.15], [2.96, 2.96, 6.59], [4.44, 4.44, 6.58], [4.44, 4.44, 8.68], [2.96, 2.96, 8.7], [5.92, 5.92, 10.77], [4.44, 4.44, 10.79], [4.44, 4.44, 12.87], [2.96, 5.92, 12.87], [2.96, 2.96, 14.97], [4.44, 4.44, 14.97], [4.44, 4.44, 17.06], [-0.0, 8.88, 17.06], [2.96, 2.96, 19.17], [-1.47, 10.36, 19.14], [-1.47, 10.35, 21.28], [-2.96, 8.87, 21.23], [2.94, 2.97, 23.44], [-1.4, 10.34, 23.29], [2.96, 5.92, 6.59], [4.44, 7.4, 6.58], [4.44, 7.4, 8.68], [2.96, 5.92, 8.7], [-0.0, 2.96, 10.77], [4.44, 7.4, 10.79], [-1.48, 1.48, 12.87], [2.96, 8.88, 12.87], [2.96, 5.92, 14.97], [-1.48, 1.48, 14.97], [4.44, 7.4, 17.06], [5.92, 5.92, 17.06], [2.96, 5.91, 19.17], [-1.48, 1.48, 19.14], [4.44, 7.39, 21.26], [2.98, 5.93, 21.22], [2.97, 5.9, 23.42], [-1.45, 1.5, 23.3], [-4.75, 5.35, 48.03], [-3.84, 7.02, 46.71], [0.3, 1.69, 45.33], [5.59, 5.84, 43.94], [-4.47, 5.25, 42.56], [-3.88, 7.02, 41.17], [0.27, 1.7, 39.78], [5.59, 5.84, 38.39], [-4.47, 5.25, 37.01], [-3.88, 7.02, 35.62], [0.27, 1.7, 34.23], [5.59, 5.84, 32.84], [-4.47, 5.25, 31.45], [-3.92, 7.03, 30.03], [0.26, 1.63, 28.53], [5.6, 5.7, 27.12], [1.25, 10.28, 25.85], [-4.26, 5.18, 49.42], [5.69, 5.81, 48.22], [-1.2, 4.16, 48.03], [-0.29, 5.83, 46.71], [-2.07, 6.42, 45.33], [-2.69, 4.66, 43.94], [-0.92, 4.06, 42.56], [-0.33, 5.84, 41.17], [-2.1, 6.43, 39.78], [-2.69, 4.66, 38.39], [-0.92, 4.06, 37.01], [-0.33, 5.84, 35.62], [-2.1, 6.43, 34.23], [-2.69, 4.66, 32.84], [-0.92, 4.06, 31.45], [-0.41, 5.86, 30.08], [-2.17, 6.41, 28.62], [-2.69, 4.59, 27.18], [-0.65, 4.86, 26.1], [-0.71, 4.0, 49.42], [-2.6, 4.63, 48.22], [-0.02, 7.71, 48.03], [0.89, 9.38, 46.71], [-0.89, 9.97, 45.33], [-1.51, 8.21, 43.94], [0.27, 7.61, 42.56], [0.86, 9.39, 41.17], [-0.92, 9.98, 39.78], [-1.51, 8.21, 38.39], [0.27, 7.61, 37.01], [0.86, 9.39, 35.62], [-0.92, 9.98, 34.23], [-1.51, 8.21, 32.84], [0.27, 7.61, 31.45], [0.93, 9.38, 30.09], [-0.86, 10.03, 28.77], [-1.52, 8.29, 27.42], [0.37, 8.02, 26.13], [0.47, 7.55, 49.42], [-1.41, 8.18, 48.22], [3.53, 6.53, 48.03], [-1.47, 2.28, 46.71], [2.66, 8.79, 45.33], [2.04, 7.02, 43.94], [3.82, 6.43, 42.56], [-1.51, 2.29, 41.17], [2.63, 8.8, 39.78], [2.04, 7.02, 38.39], [3.82, 6.43, 37.01], [-1.51, 2.29, 35.62], [2.63, 8.8, 34.23], [2.04, 7.02, 32.84], [3.82, 6.43, 31.45], [-1.43, 2.26, 30.05], [2.73, 8.79, 28.7], [2.04, 7.02, 27.38], [3.5, 5.73, 26.12], [4.02, 6.37, 49.42], [2.14, 7.0, 48.22], [2.35, 2.98, 48.03], [3.26, 4.65, 46.71], [1.48, 5.24, 45.33], [0.86, 3.47, 43.94], [2.63, 2.88, 42.56], [3.23, 4.66, 41.17], [1.45, 5.25, 39.78], [0.86, 3.47, 38.39], [2.63, 2.88, 37.01], [3.23, 4.66, 35.62], [1.45, 5.25, 34.23], [0.86, 3.47, 32.84], [2.63, 2.88, 31.45], [3.21, 4.67, 30.08], [1.37, 5.26, 28.73], [0.84, 3.51, 27.25], [2.84, 3.44, 26.09], [-3.08, 8.73, 49.42], [0.95, 3.45, 48.22]], "relaxed_positions_A": [[2.96, 8.88, 6.59], [-1.48, 4.44, 6.58], [-1.48, 4.44, 8.68], [2.96, 8.88, 8.7], [-0.0, 5.92, 10.77], [-1.48, 4.44, 10.79], [-1.48, 4.44, 12.87], [-2.96, 5.92, 12.87], [-2.96, 2.96, 14.97], [-1.48, 4.44, 14.97], [-1.48, 4.44, 17.06], [0.0, 2.96, 17.06], [-2.95, 2.95, 19.15], [-1.49, 4.44, 19.16], [-1.48, 4.44, 21.29], [-2.99, 3.0, 21.29], [3.03, 8.79, 23.4], [-1.54, 4.41, 23.38], [-2.96, 5.92, 6.59], [-1.48, 7.4, 6.58], [-1.48, 7.4, 8.68], [-2.96, 5.92, 8.7], [-0.0, 8.88, 10.77], [-1.48, 7.4, 10.79], [-1.48, 7.4, 12.87], [2.96, 2.96, 12.87], [-2.96, 5.92, 14.97], [-1.48, 7.4, 14.97], [-1.48, 7.4, 17.06], [0.0, 5.92, 17.06], [-2.95, 5.93, 19.15], [-1.48, 7.39, 19.17], [-1.48, 7.39, 21.28], [-3.0, 5.88, 21.31], [-2.92, 5.99, 23.45], [-1.51, 7.39, 23.34], [5.92, 5.92, 6.59], [1.48, 1.48, 6.58], [1.48, 1.48, 8.68], [5.92, 5.92, 8.7], [2.96, 2.96, 10.77], [1.48, 1.48, 10.79], [1.48, 1.48, 12.87], [0.0, 2.96, 12.87], [0.0, 0.0, 14.97], [1.48, 1.48, 14.97], [1.48, 1.48, 17.06], [-2.96, 5.92, 17.06], [-0.0, 0.01, 19.15], [-4.44, 7.39, 19.16], [-4.44, 7.4, 21.29], [-5.88, 5.89, 21.29], [5.85, 5.98, 23.44], [-4.44, 7.39, 23.39], [-0.0, 2.96, 6.59], [1.48, 4.44, 6.58], [1.48, 4.44, 8.68], [-0.0, 2.96, 8.7], [2.96, 5.92, 10.77], [1.48, 4.44, 10.79], [1.48, 4.44, 12.87], [0.0, 5.92, 12.87], [0.0, 2.96, 14.97], [1.48, 4.44, 14.97], [1.48, 4.44, 17.06], [2.96, 2.96, 17.06], [0.01, 2.96, 19.17], [1.48, 4.44, 19.16], [1.48, 4.45, 21.27], [-0.0, 2.96, 21.25], [0.03, 2.97, 23.36], [1.48, 4.43, 23.32], [-0.0, 5.92, 6.59], [1.48, 7.4, 6.58], [1.48, 7.4, 8.68], [-0.0, 5.92, 8.7], [2.96, 8.88, 10.77], [1.48, 7.4, 10.79], [1.48, 7.4, 12.87], [0.0, 8.88, 12.87], [0.0, 5.92, 14.97], [1.48, 7.4, 14.97], [1.48, 7.4, 17.06], [2.96, 5.92, 17.06], [0.0, 5.92, 19.17], [1.48, 7.4, 19.16], [1.48, 7.4, 21.28], [-0.01, 5.92, 21.27], [0.02, 5.93, 23.45], [1.5, 7.45, 23.32], [-0.0, 8.88, 6.59], [1.48, 10.36, 6.58], [1.48, 10.36, 8.68], [-0.0, 8.88, 8.7], [-2.96, 5.92, 10.77], [1.48, 10.36, 10.79], [-4.44, 4.44, 12.87], [-5.92, 5.92, 12.87], [0.0, 8.88, 14.97], [-4.44, 4.44, 14.97], [-4.44, 4.44, 17.06], [-2.96, 2.96, 17.06], [-0.01, 8.87, 19.15], [-4.44, 4.44, 19.13], [1.48, 10.36, 21.12], [0.04, 8.9, 21.28], [-0.08, 8.8, 23.43], [-4.46, 4.56, 24.14], [2.96, 2.96, 6.59], [4.44, 4.44, 6.58], [4.44, 4.44, 8.68], [2.96, 2.96, 8.7], [5.92, 5.92, 10.77], [4.44, 4.44, 10.79], [4.44, 4.44, 12.87], [2.96, 5.92, 12.87], [2.96, 2.96, 14.97], [4.44, 4.44, 14.97], [4.44, 4.44, 17.06], [0.0, 8.88, 17.06], [2.96, 2.96, 19.17], [-1.47, 10.36, 19.16], [-1.47, 10.35, 21.28], [-2.95, 8.87, 21.25], [2.96, 2.98, 23.37], [-1.42, 10.33, 23.32], [2.96, 5.92, 6.59], [4.44, 7.4, 6.58], [4.44, 7.4, 8.68], [2.96, 5.92, 8.7], [-0.0, 2.96, 10.77], [4.44, 7.4, 10.79], [-1.48, 1.48, 12.87], [2.96, 8.88, 12.87], [2.96, 5.92, 14.97], [-1.48, 1.48, 14.97], [4.44, 7.4, 17.06], [5.92, 5.92, 17.06], [2.96, 5.92, 19.17], [-1.48, 1.48, 19.17], [4.45, 7.4, 21.27], [2.97, 5.92, 21.25], [2.96, 5.9, 23.41], [-1.44, 1.51, 23.31], [-4.79, 5.28, 48.03], [-3.88, 6.95, 46.7], [0.26, 1.63, 45.32], [5.56, 5.78, 43.94], [-4.5, 5.19, 42.55], [-3.91, 6.96, 41.16], [0.23, 1.64, 39.78], [5.56, 5.78, 38.39], [-4.5, 5.19, 37.0], [-3.91, 6.96, 35.61], [0.23, 1.64, 34.22], [5.56, 5.78, 32.83], [-4.5, 5.19, 31.45], [-3.95, 6.97, 30.02], [0.23, 1.57, 28.53], [5.59, 5.65, 27.14], [1.23, 10.25, 25.84], [-4.3, 5.12, 49.42], [5.65, 5.75, 48.21], [-1.23, 4.1, 48.03], [-0.32, 5.77, 46.7], [-2.1, 6.36, 45.32], [-2.73, 4.6, 43.94], [-0.95, 4.0, 42.55], [-0.36, 5.78, 41.16], [-2.13, 6.37, 39.78], [-2.73, 4.59, 38.39], [-0.95, 4.0, 37.0], [-0.36, 5.78, 35.61], [-2.13, 6.37, 34.22], [-2.73, 4.59, 32.83], [-0.95, 4.0, 31.45], [-0.45, 5.79, 30.08], [-2.21, 6.33, 28.61], [-2.71, 4.51, 27.17], [-0.71, 4.88, 26.02], [-0.75, 3.94, 49.42], [-2.63, 4.57, 48.21], [-0.05, 7.65, 48.03], [0.86, 9.32, 46.7], [-0.92, 9.91, 45.32], [-1.54, 8.15, 43.94], [0.23, 7.55, 42.55], [0.82, 9.33, 41.16], [-0.95, 9.92, 39.78], [-1.54, 8.15, 38.39], [0.23, 7.55, 37.0], [0.82, 9.33, 35.61], [-0.95, 9.92, 34.22], [-1.54, 8.15, 32.83], [0.23, 7.55, 31.45], [0.89, 9.31, 30.08], [-0.89, 9.96, 28.75], [-1.52, 8.17, 27.39], [0.4, 7.98, 26.13], [0.44, 7.49, 49.42], [-1.45, 8.12, 48.21], [3.5, 6.47, 48.03], [-1.51, 2.22, 46.7], [2.63, 8.73, 45.32], [2.01, 6.96, 43.94], [3.78, 6.37, 42.55], [-1.54, 2.23, 41.16], [2.6, 8.74, 39.78], [2.01, 6.96, 38.39], [3.78, 6.37, 37.0], [-1.54, 2.23, 35.61], [2.6, 8.74, 34.22], [2.01, 6.96, 32.83], [3.78, 6.37, 31.45], [-1.46, 2.2, 30.06], [2.7, 8.74, 28.71], [2.02, 6.97, 27.41], [3.54, 5.85, 26.06], [3.99, 6.31, 49.42], [2.1, 6.94, 48.21], [2.32, 2.92, 48.03], [3.23, 4.59, 46.7], [1.45, 5.18, 45.32], [0.83, 3.41, 43.94], [2.6, 2.82, 42.55], [3.19, 4.59, 41.16], [1.42, 5.19, 39.78], [0.82, 3.41, 38.39], [2.6, 2.82, 37.0], [3.19, 4.59, 35.61], [1.42, 5.19, 34.22], [0.82, 3.41, 32.83], [2.6, 2.82, 31.45], [3.18, 4.61, 30.07], [1.33, 5.21, 28.74], [0.68, 3.47, 27.24], [2.85, 3.7, 26.52], [-3.11, 8.67, 49.42], [0.92, 3.38, 48.21]], "largest_force_eV_per_A": 0.066}, "notes_on_the_results": {"warnings": ["Alone, the slab of Si has rearranged, moving an atom of Si by 1.2 Å. Its bare levels are that slab's, and the work is measured against it."]}, "run_times": ["structure search with the learned potential PET-MAD and D3 (239 atoms): 497 s on 16 vCPUs (AMD EPYC).", "r²SCAN+rVV10 potentials and edges of a bulk crystal in our DFT code, 2 runs (2 atoms): 5 to 6 s each on 16 vCPUs (Intel Xeon).", "HSE06 band edges of a bulk crystal in our DFT code, 2 runs (2 atoms): 4 to 6 s each on 16 vCPUs (AMD EPYC, Intel Xeon).", "r²SCAN+rVV10 relaxation of a slab in our DFT code, 3 runs (95 to 239 atoms): 63 to 686 s each on 16 vCPUs (AMD EPYC, Intel Xeon).", "r²SCAN+rVV10 single point of a slab in our DFT code, 3 runs (95 to 239 atoms): 40 to 469 s each on 16 vCPUs (AMD EPYC)."]}